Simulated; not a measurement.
{"series": "On α-AlF₃(11-20), one Al atom takes one CO after another", "what_changes": "their number", "about": "These values are gathered from the members' own records, and the series may have further members that aren't given here. A pair of members is compared in the methods that have both. The methods disagree on it if two put it in opposite orders, each by more than any stated margin, and it's otherwise too close to tell if one is within that margin. Signs are counted likewise. A percentage is null where the mean size is within the margin. Agreement between methods doesn't show that they're right.", "quantities": [{"quantity": "the energy to take up the last ligand, in eV", "methods_and_checks": ["A model of a step in thermal atomic layer etching. Materials and reagents are varied systematically, so this pair needn't be a known or workable etch. Each value is the energy of its equation's right side less the left, so a large positive one is a very unfavourable step. What isn't in square brackets is a gas. Each gas is the one written molecule, though some would condense or form dimers, as those of Al and Ga do strongly. Plane-wave PAW DFT, with no zero-point terms. Learned potentials proposed the structures, r²SCAN+rVV10 converged them, and any other method is a single point on those. RPBE has no dispersion term, so can put a state that dispersion binds, as it does a large adsorbed molecule, far too high. This sort of step hasn't been checked against measurements on surfaces. With two or more ligands on the atom, one search alone can miss a far lower form. "], "members": [{"member": "1", "note": "[surface] + CO → [Al with 1 CO].", "r²SCAN+rVV10": -0.87, "HSE06-D3(BJ)": -0.77, "rev-vdW-DF2": -0.75, "RPBE": -0.39, "ωB97M-V": -0.75}, {"member": "2", "note": "[Al with 1 CO] + CO → [Al with 2 CO]. By a learned potential, the surface with 2 CO on its Al atom is metastable by about 0.8 eV.", "r²SCAN+rVV10": 0.03, "HSE06-D3(BJ)": 0.2, "rev-vdW-DF2": 0.11, "RPBE": 0.63, "ωB97M-V": 0.18}], "agreement": {"margin": 0.03, "all methods but RPBE": {"on_each_member's_sign": {"agree": 1, "disagree": 0, "too_close_to_tell": 1}, "on_each_pair's_order": {"agree": 1, "disagree": 0}}, "all methods": {"on_each_member's_sign": {"agree": 1, "disagree": 0, "too_close_to_tell": 1}, "on_each_pair's_order": {"agree": 1, "disagree": 0}}, "HSE06-D3(BJ) against r²SCAN+rVV10": {"on_each_member's_sign": {"agree": 1, "disagree": 0, "too_close_to_tell": 1}, "on_each_pair's_order": {"agree": 1, "disagree": 0}, "mean_difference": 0.135, "mean_absolute_difference_as_percent_of_the_mean_size": 30.0, "mean_absolute_difference_in_changes_between_members_as_percent_of_their_mean_size": 7.8}, "rev-vdW-DF2 against r²SCAN+rVV10": {"on_each_member's_sign": {"agree": 1, "disagree": 0, "too_close_to_tell": 1}, "on_each_pair's_order": {"agree": 1, "disagree": 0}, "mean_difference": 0.1, "mean_absolute_difference_as_percent_of_the_mean_size": 22.2, "mean_absolute_difference_in_changes_between_members_as_percent_of_their_mean_size": 4.4}, "ωB97M-V against r²SCAN+rVV10": {"on_each_member's_sign": {"agree": 1, "disagree": 0, "too_close_to_tell": 1}, "on_each_pair's_order": {"agree": 1, "disagree": 0}, "mean_difference": 0.135, "mean_absolute_difference_as_percent_of_the_mean_size": 30.0, "mean_absolute_difference_in_changes_between_members_as_percent_of_their_mean_size": 3.3}, "RPBE against r²SCAN+rVV10": {"on_each_member's_sign": {"agree": 1, "disagree": 0, "too_close_to_tell": 1}, "on_each_pair's_order": {"agree": 1, "disagree": 0}, "mean_difference": 0.54, "mean_absolute_difference_as_percent_of_the_mean_size": 120.0, "mean_absolute_difference_in_changes_between_members_as_percent_of_their_mean_size": 13.3}}}, {"quantity": "the energy for the atom to leave with its ligands, in eV", "methods_and_checks": ["A model of a step in thermal atomic layer etching. Materials and reagents are varied systematically, so this pair needn't be a known or workable etch. Each value is the energy of its equation's right side less the left, so a large positive one is a very unfavourable step. What isn't in square brackets is a gas. Each gas is the one written molecule, though some would condense or form dimers, as those of Al and Ga do strongly. Plane-wave PAW DFT, with no zero-point terms. Learned potentials proposed the structures, r²SCAN+rVV10 converged them, and any other method is a single point on those. RPBE has no dispersion term, so can put a state that dispersion binds, as it does a large adsorbed molecule, far too high. This sort of step hasn't been checked against measurements on surfaces. With two or more ligands on the atom, one search alone can miss a far lower form. "], "members": [{"member": "1", "note": "[Al with 1 CO] → [vacancy] + AlF₃(CO). In r²SCAN+rVV10 the vacancy can heal by 0.9 eV.", "r²SCAN+rVV10": 4.41, "HSE06-D3(BJ)": 3.99, "rev-vdW-DF2": 3.63, "RPBE": 2.12, "ωB97M-V": 4.19}, {"member": "2", "note": "[Al with 2 CO] → [vacancy] + AlF₃(CO)₂. By a learned potential, the surface with 2 CO on its Al atom is metastable by about 0.8 eV. In r²SCAN+rVV10 the vacancy can heal by 0.9 eV.", "r²SCAN+rVV10": 3.95, "HSE06-D3(BJ)": 3.41, "rev-vdW-DF2": 3.18, "RPBE": 1.29, "ωB97M-V": 3.65}], "agreement": {"margin": 0.03, "all methods but RPBE": {"on_each_member's_sign": {"agree": 2, "disagree": 0}, "on_each_pair's_order": {"agree": 1, "disagree": 0}}, "all methods": {"on_each_member's_sign": {"agree": 2, "disagree": 0}, "on_each_pair's_order": {"agree": 1, "disagree": 0}}, "HSE06-D3(BJ) against r²SCAN+rVV10": {"on_each_member's_sign": {"agree": 2, "disagree": 0}, "on_each_pair's_order": {"agree": 1, "disagree": 0}, "mean_difference": -0.48, "mean_absolute_difference_as_percent_of_the_mean_size": 11.5, "mean_absolute_difference_in_changes_between_members_as_percent_of_their_mean_size": 26.1}, "rev-vdW-DF2 against r²SCAN+rVV10": {"on_each_member's_sign": {"agree": 2, "disagree": 0}, "on_each_pair's_order": {"agree": 1, "disagree": 0}, "mean_difference": -0.775, "mean_absolute_difference_as_percent_of_the_mean_size": 18.5, "mean_absolute_difference_in_changes_between_members_as_percent_of_their_mean_size": 2.2}, "ωB97M-V against r²SCAN+rVV10": {"on_each_member's_sign": {"agree": 2, "disagree": 0}, "on_each_pair's_order": {"agree": 1, "disagree": 0}, "mean_difference": -0.26, "mean_absolute_difference_as_percent_of_the_mean_size": 6.2, "mean_absolute_difference_in_changes_between_members_as_percent_of_their_mean_size": 17.4}, "RPBE against r²SCAN+rVV10": {"on_each_member's_sign": {"agree": 2, "disagree": 0}, "on_each_pair's_order": {"agree": 1, "disagree": 0}, "mean_difference": -2.48, "mean_absolute_difference_as_percent_of_the_mean_size": 59.2, "mean_absolute_difference_in_changes_between_members_as_percent_of_their_mean_size": 80.4}}}, {"quantity": "the energy of the whole removal from this site, in eV", "methods_and_checks": ["A model of a step in thermal atomic layer etching. Materials and reagents are varied systematically, so this pair needn't be a known or workable etch. Each value is the energy of its equation's right side less the left, so a large positive one is a very unfavourable step. What isn't in square brackets is a gas. Each gas is the one written molecule, though some would condense or form dimers, as those of Al and Ga do strongly. Plane-wave PAW DFT, with no zero-point terms. Learned potentials proposed the structures, r²SCAN+rVV10 converged them, and any other method is a single point on those. RPBE has no dispersion term, so can put a state that dispersion binds, as it does a large adsorbed molecule, far too high. This sort of step hasn't been checked against measurements on surfaces. With two or more ligands on the atom, one search alone can miss a far lower form. "], "members": [{"member": "1", "note": "[surface] + CO → [vacancy] + AlF₃(CO). In r²SCAN+rVV10 the vacancy can heal by 0.9 eV.", "r²SCAN+rVV10": 3.54, "HSE06-D3(BJ)": 3.22, "rev-vdW-DF2": 2.88, "RPBE": 1.73, "ωB97M-V": 3.44}, {"member": "2", "note": "[surface] + 2 CO → [vacancy] + AlF₃(CO)₂. In r²SCAN+rVV10 the vacancy can heal by 0.9 eV.", "r²SCAN+rVV10": 3.11, "HSE06-D3(BJ)": 2.84, "rev-vdW-DF2": 2.54, "RPBE": 1.52, "ωB97M-V": 3.09}], "agreement": {"margin": 0.03, "all methods but RPBE": {"on_each_member's_sign": {"agree": 2, "disagree": 0}, "on_each_pair's_order": {"agree": 1, "disagree": 0}}, "all methods": {"on_each_member's_sign": {"agree": 2, "disagree": 0}, "on_each_pair's_order": {"agree": 1, "disagree": 0}}, "HSE06-D3(BJ) against r²SCAN+rVV10": {"on_each_member's_sign": {"agree": 2, "disagree": 0}, "on_each_pair's_order": {"agree": 1, "disagree": 0}, "mean_difference": -0.295, "mean_absolute_difference_as_percent_of_the_mean_size": 8.9, "mean_absolute_difference_in_changes_between_members_as_percent_of_their_mean_size": 11.6}, "rev-vdW-DF2 against r²SCAN+rVV10": {"on_each_member's_sign": {"agree": 2, "disagree": 0}, "on_each_pair's_order": {"agree": 1, "disagree": 0}, "mean_difference": -0.615, "mean_absolute_difference_as_percent_of_the_mean_size": 18.5, "mean_absolute_difference_in_changes_between_members_as_percent_of_their_mean_size": 20.9}, "ωB97M-V against r²SCAN+rVV10": {"on_each_member's_sign": {"agree": 2, "disagree": 0}, "on_each_pair's_order": {"agree": 1, "disagree": 0}, "mean_difference": -0.06, "mean_absolute_difference_as_percent_of_the_mean_size": 1.8, "mean_absolute_difference_in_changes_between_members_as_percent_of_their_mean_size": 18.6}, "RPBE against r²SCAN+rVV10": {"on_each_member's_sign": {"agree": 2, "disagree": 0}, "on_each_pair's_order": {"agree": 1, "disagree": 0}, "mean_difference": -1.7, "mean_absolute_difference_as_percent_of_the_mean_size": 51.1, "mean_absolute_difference_in_changes_between_members_as_percent_of_their_mean_size": 51.2}}}, {"quantity": "the energy of the whole removal from the bulk crystal, in eV", "methods_and_checks": ["A model of a step in thermal atomic layer etching. Materials and reagents are varied systematically, so this pair needn't be a known or workable etch. Each value is the energy of its equation's right side less the left, so a large positive one is a very unfavourable step. What isn't in square brackets is a gas. Each gas is the one written molecule, though some would condense or form dimers, as those of Al and Ga do strongly. Plane-wave PAW DFT, with no zero-point terms. Learned potentials proposed the structures, r²SCAN+rVV10 converged them, and any other method is a single point on those. RPBE has no dispersion term, so can put a state that dispersion binds, as it does a large adsorbed molecule, far too high. This sort of step hasn't been checked against measurements on surfaces. With two or more ligands on the atom, one search alone can miss a far lower form. "], "members": [{"member": "1", "note": "[Al's share of the crystal] + CO → AlF₃(CO).", "r²SCAN+rVV10": 2.69, "HSE06-D3(BJ)": 2.45, "rev-vdW-DF2": 2.19, "RPBE": 1.3, "ωB97M-V": 2.63}, {"member": "2", "note": "[Al's share of the crystal] + 2 CO → AlF₃(CO)₂.", "r²SCAN+rVV10": 2.26, "HSE06-D3(BJ)": 2.07, "rev-vdW-DF2": 1.85, "RPBE": 1.1, "ωB97M-V": 2.28}], "agreement": {"margin": 0.03, "all methods but RPBE": {"on_each_member's_sign": {"agree": 2, "disagree": 0}, "on_each_pair's_order": {"agree": 1, "disagree": 0}}, "all methods": {"on_each_member's_sign": {"agree": 2, "disagree": 0}, "on_each_pair's_order": {"agree": 1, "disagree": 0}}, "HSE06-D3(BJ) against r²SCAN+rVV10": {"on_each_member's_sign": {"agree": 2, "disagree": 0}, "on_each_pair's_order": {"agree": 1, "disagree": 0}, "mean_difference": -0.215, "mean_absolute_difference_as_percent_of_the_mean_size": 8.7, "mean_absolute_difference_in_changes_between_members_as_percent_of_their_mean_size": 11.6}, "rev-vdW-DF2 against r²SCAN+rVV10": {"on_each_member's_sign": {"agree": 2, "disagree": 0}, "on_each_pair's_order": {"agree": 1, "disagree": 0}, "mean_difference": -0.455, "mean_absolute_difference_as_percent_of_the_mean_size": 18.4, "mean_absolute_difference_in_changes_between_members_as_percent_of_their_mean_size": 20.9}, "ωB97M-V against r²SCAN+rVV10": {"on_each_member's_sign": {"agree": 2, "disagree": 0}, "on_each_pair's_order": {"agree": 1, "disagree": 0}, "mean_difference": -0.02, "mean_absolute_difference_as_percent_of_the_mean_size": 1.6, "mean_absolute_difference_in_changes_between_members_as_percent_of_their_mean_size": 18.6}, "RPBE against r²SCAN+rVV10": {"on_each_member's_sign": {"agree": 2, "disagree": 0}, "on_each_pair's_order": {"agree": 1, "disagree": 0}, "mean_difference": -1.27, "mean_absolute_difference_as_percent_of_the_mean_size": 51.5, "mean_absolute_difference_in_changes_between_members_as_percent_of_their_mean_size": 53.5}}}]}